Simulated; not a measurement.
{"material": "Fm-3m CoO(100) on P4₂/mnm GeO₂(110)", "family": "junctions of semiconductors and insulators", "design": {"substrate": "GeO2", "film": "CoO", "fit": 1}, "method": "One abrupt interface between two stoichiometric slabs in vacuum, at 0 K, with the film strained to the substrate. Indices are on the axes of each space group's standard setting. Each crystal was relaxed beforehand in r²SCAN+rVV10 in VASP. The learned potential PET-MAD ranked its faces and endings, and with D3 chose the arrangement, and but for magnetic metals and some other magnets set the film's thinning and inner displacements and each slab's far face, which DFT holds as they are. r²SCAN+rVV10 in our DFT code (PAW, 480 eV, dipole correction) relaxed up to 6 Å on each side of the interface, and the same atoms of each slab alone, for up to three pairs of endings. The values are those of the pair with the highest work of separation less the cost of its two cuts, which is the potential's less what the bare slabs gain in DFT. Band edges are those of the unstrained bulk crystals in HSE06, plus any spin–orbit shift from r²SCAN in VASP, lined up by the atoms' potentials in each slab's middle, and followed to the interface along any field there.", "check_against_measurements": {"summary": "The valence offsets were compared with published measurements on 103 pairs, whatever face was measured, and the conduction offsets on 40, many of them derived from measured gaps. They were 0.91 and 0.93 eV off (root mean square). Half of the valence offsets were within 0.38 eV, but 19 missed by over 1 eV, and the worst by 3.9 eV. Sorted afterwards, those with a face that is said to be made neutral by a partly filled plane, or with a warning of a field, did no better than predicting no change, and those with a gap of over 6 eV were about 1.2 eV off. The work and the dipole are unchecked. About a fifth of the library was added after this comparison: most of its magnets, ordered alloys and semimetals, every crystal of over 24 atoms, and those with Pr, Nd or a noble gas.", "properties": {"valence offset": {"bar": "missed, with a mean error in a change of 0.92 eV, against a bar of 0.35 and 1.76 for predicting no change", "least_change_taken_as_resolved": "0.95 eV"}, "conduction offset": {"bar": "missed, with a mean error in a change of 0.70 eV, against a bar of 0.35 and 1.42 for predicting no change", "least_change_taken_as_resolved": "0.95 eV"}}}, "known_limit": "Our DFT code often warns that a k-mesh, which is shifted off Γ, lacks the crystal's symmetry. For 107 bulk crystals with that warning, the HSE06 gaps were within 0.1 eV of VASP's. Its effect on the slabs is untested.", "warnings": ["HSE06 can miss a magnet's gap by over 1 eV. It makes those of iron(III)'s and chromium(III)'s oxides too wide, and those of manganese(II)'s compounds too narrow.", "Nothing tests how far the two crystals would react in time, or whether this interface could be grown. Other faces, endings or oxygen contents can give very different values."], "caution": "Some of these results are doubtful; see the notes after them.", "substrate": {"formula": "GeO2", "space_group": "P4_2/mnm", "lattice_lengths_A": [4.4, 4.4, 2.875], "face": "(110)", "cells_in_the_ending": 1, "outer_planes_before_relaxing": "O, Ge₂O₂ at 1.2 Å, O at 2.4 Å", "on_the_relaxed_bare_face": "each element's outermost atom lies at a depth of 0.0 Å for O and 1.1 Å for Ge", "hse06_gap_eV": 3.75, "r2scan_rvv10_gap_without_spin_orbit_coupling_eV": 2.51, "spin_orbit_coupling_included": true, "bare_ionisation_energy_eV": 9.31, "bare_electron_affinity_eV": 5.56}, "film": {"formula": "CoO", "space_group": "Fm-3m", "lattice_lengths_A": [4.215, 4.215, 4.215], "face": "(100)", "cells_in_the_ending": 1, "outer_planes_before_relaxing": "Co₂O₂, Co₂O₂ at 2.1 Å", "on_the_relaxed_bare_face": "each element's outermost atom lies at a depth of 0.0 Å for O and 0.0 Å for Co", "space_group_note": "The group is that without the spins. The cell was relaxed in a magnetic order of lower symmetry.", "note": "The lattice lengths are the unstrained crystal's, and the bare levels the strained film's.", "hse06_gap_eV": 3.61, "r2scan_rvv10_gap_without_spin_orbit_coupling_eV": 0.82, "spin_orbit_coupling_included": false, "bare_ionisation_energy_eV": 5.31, "bare_electron_affinity_eV": 1.7}, "fit": "1 cell of CoO(100) on 1 of GeO₂(110), with [011] along [001], in 17.9 Å² and 80 atoms; the film is strained by +4.4% and −3.6% in the plane and −0.2% along its normal", "values": {"valence_offset_eV": 2.39, "conduction_offset_eV": 2.25, "work_of_separation_J_per_m2": 1.15, "shortest_distance_across_A": 2.03, "interface_dipole_eV": -1.61, "alignment": "staggered (type II), with the lower conduction edge in GeO₂ and the higher valence edge in CoO"}, "standard_errors": {"valence_offset_eV": 0.2, "conduction_offset_eV": 0.2, "interface_dipole_eV": 0.2}, "definitions": {"valence_offset_eV": "The film's valence edge less the substrate's.", "conduction_offset_eV": "The film's conduction edge less the substrate's.", "work_of_separation_J_per_m2": "The energy to part the interface into two relaxed slabs, with the film still strained.", "shortest_distance_across_A": "The shortest distance between an atom of the substrate and one of the film.", "interface_dipole_eV": "How far joining raises the film's levels against the substrate's, from where a common vacuum level puts them.", "standard_errors": "Rough allowances for tied endings, a field in a slab, charge in r²SCAN's bands or a semimetal's gap on the k-mesh. They aren't statistical, and leave out the method's own error."}, "search": ["the learned potential PET-MAD, with D3's dispersion, relaxed 32 placings, and has a work of separation of 1.12 J/m² for this one", "GeO₂ ends, before relaxing and in one cell of its face, in O, Ge₂O₂ at 1.2 Å, O at 2.4 Å", "CoO ends, before relaxing and in one cell of its face, in Co₂O₂, Co₂O₂ at 2.1 Å", "the potential has no spin, and was given Mg in place of Co"], "other_endings": [], "bonding": "shortest distance across 2.03 Å (Co–O, the film's atom first); contacts within 1.17 times their covalent radii and 0.7 Å of both atoms' shortest: Co–O 5.6 per nm² at 2.03 Å", "magnetism": ["bulk CoO is antiferromagnetic, with 2.6 µB on Co, which came lowest from 3 collinear starts in VASP's r²SCAN before it was relaxed; longer and non-collinear orders weren't tried, and the real crystal's may differ", "in our DFT code's spheres, which differ from VASP's, its magnetic atoms nearest the interface have 2.5 µB on Co, against 2.5 µB on Co at the bare face; inside the slab they have 2.5 µB on Co", "CoO's cells are counted as magnetic ones, and its slab's moments needn't cancel", "with spins started as in the bulk, the joined cell has 0.1 µB, and its parts 0.0"], "moments_of_the_structures_atoms_bohr_magnetons": [0.0, 0.0, 0.0, 0.0, 0.0, 0.0, 0.0, 0.0, 0.0, 0.0, 0.0, 0.0, 0.0, 0.0, 0.0, 0.0, 0.0, 0.0, 0.0, 0.0, 0.0, 0.0, 0.0, 0.0, 0.0, -0.0, 0.0, -0.0, -0.0, -0.0, -0.0, -0.0, -0.0, -0.0, -0.0, -0.03, 2.48, 0.04, -2.48, -0.04, 2.5, -0.02, -2.5, 0.02, 2.48, 0.0, -2.48, -0.0, 2.49, -0.0, -2.49, 0.0, 2.5, 0.0, -2.5, -0.0, 2.5, -0.0, -2.5, 0.0, 2.5, -0.0, -2.5, 0.0, 2.5, -0.0, -2.5, 0.0, 2.51, -0.0, -2.48, 0.01, 2.54, 0.01, -2.49, 0.02, 2.46, -0.03, -2.51, 0.08], "structure": {"cell_A": [[2.875, 0.0, 0.0], [0.0, 6.222, 0.0], [0.0, 0.0, 56.0]], "symbols": "O Ge Ge O O O O Ge Ge O O O O Ge Ge O O O O Ge Ge O O O O Ge Ge O O O O Ge Ge O O O Co O Co O Co O Co O Co O Co O Co O Co O Co O Co O Co O Co O Co O Co O Co O Co O Co O Co O Co O Co O Co O Co O", "substrate_atoms": 36, "positions_from_the_learned_potential_A": [[2.87, 0.0, 7.4], [2.87, 3.11, 8.78], [1.44, 6.22, 8.47], [1.44, 1.96, 8.5], [1.44, 4.26, 8.49], [0.0, 6.22, 9.84], [2.87, 3.11, 10.58], [2.87, 6.22, 11.71], [1.44, 3.11, 11.82], [1.44, 5.0, 11.77], [1.44, 1.22, 11.77], [0.0, 3.11, 12.98], [0.0, 0.0, 13.67], [0.0, 3.11, 14.88], [1.44, 0.0, 14.88], [1.44, 1.9, 14.88], [1.44, 4.32, 14.88], [0.0, 0.0, 16.09], [0.0, 3.11, 16.78], [0.0, 0.0, 17.99], [1.44, 3.11, 17.99], [1.44, 5.01, 17.99], [1.44, 1.21, 17.99], [0.0, 3.11, 19.2], [0.0, 0.0, 19.89], [2.87, 3.11, 21.11], [1.44, 6.22, 21.03], [1.44, 1.89, 21.14], [1.44, 4.33, 21.11], [0.0, 6.2, 22.29], [2.87, 3.16, 23.04], [0.0, 0.02, 24.07], [1.44, 3.13, 24.34], [1.44, 5.08, 24.42], [1.44, 1.18, 24.32], [2.87, 3.08, 25.46], [2.86, 2.79, 48.58], [1.42, 1.23, 48.6], [2.86, 5.9, 48.58], [1.42, 4.34, 48.6], [1.43, 1.23, 46.51], [2.86, 5.9, 46.49], [1.43, 4.34, 46.51], [2.86, 2.79, 46.49], [2.86, 5.9, 44.43], [1.43, 4.35, 44.41], [2.86, 2.79, 44.43], [1.43, 1.23, 44.41], [1.43, 4.34, 42.35], [2.87, 2.79, 42.35], [1.43, 1.23, 42.35], [2.87, 5.9, 42.35], [2.87, 2.79, 40.24], [1.43, 1.23, 40.24], [2.87, 5.9, 40.24], [1.43, 4.34, 40.24], [1.43, 1.23, 38.14], [2.87, 5.89, 38.14], [1.43, 4.34, 38.14], [2.87, 2.78, 38.14], [2.87, 5.89, 36.04], [1.43, 4.33, 36.04], [2.87, 2.78, 36.04], [1.43, 1.22, 36.04], [1.43, 4.33, 33.93], [2.87, 2.77, 33.93], [1.43, 1.22, 33.93], [2.87, 5.88, 33.93], [2.87, 2.77, 31.83], [1.43, 1.22, 31.89], [2.86, 5.89, 31.83], [1.43, 4.33, 31.89], [1.43, 1.24, 29.73], [2.86, 5.89, 29.82], [1.43, 4.3, 29.76], [2.86, 2.76, 29.8], [2.86, 5.87, 27.77], [1.42, 4.36, 27.75], [2.86, 2.8, 27.55], [1.43, 1.18, 27.67]], "relaxed_positions_A": [[2.87, 0.0, 7.4], [2.87, 3.11, 8.78], [1.44, 6.22, 8.47], [1.44, 1.96, 8.5], [1.44, 4.26, 8.49], [0.0, 6.22, 9.84], [2.87, 3.11, 10.58], [2.87, 6.22, 11.71], [1.44, 3.11, 11.82], [1.44, 5.0, 11.77], [1.44, 1.22, 11.77], [0.0, 3.11, 12.98], [0.0, 0.0, 13.67], [0.0, 3.11, 14.88], [1.44, 0.0, 14.88], [1.44, 1.9, 14.88], [1.44, 4.32, 14.88], [0.0, 0.0, 16.09], [0.0, 3.11, 16.78], [0.0, 0.0, 17.99], [1.44, 3.11, 17.99], [1.44, 5.01, 17.99], [1.44, 1.21, 17.99], [0.0, 3.11, 19.2], [0.0, 0.0, 19.89], [2.87, 3.11, 21.15], [1.44, 6.21, 21.07], [1.44, 1.89, 21.13], [1.44, 4.32, 21.11], [-0.0, 6.2, 22.3], [2.87, 3.12, 23.05], [-0.0, -0.02, 24.12], [1.44, 3.09, 24.36], [1.44, 5.03, 24.4], [1.44, 1.16, 24.33], [2.87, 3.05, 25.5], [2.86, 2.82, 48.57], [1.42, 1.26, 48.59], [2.86, 5.93, 48.57], [1.42, 4.38, 48.59], [1.42, 1.27, 46.49], [2.86, 5.93, 46.48], [1.42, 4.38, 46.49], [2.86, 2.82, 46.48], [2.86, 5.93, 44.41], [1.43, 4.38, 44.4], [2.86, 2.82, 44.42], [1.43, 1.26, 44.4], [1.43, 4.38, 42.33], [2.87, 2.82, 42.33], [1.43, 1.27, 42.33], [2.87, 5.93, 42.33], [2.87, 2.82, 40.23], [1.43, 1.26, 40.23], [2.87, 5.93, 40.23], [1.43, 4.37, 40.23], [1.43, 1.26, 38.13], [2.87, 5.92, 38.13], [1.43, 4.37, 38.13], [2.87, 2.81, 38.13], [2.87, 5.92, 36.02], [1.43, 4.37, 36.02], [2.87, 2.81, 36.02], [1.43, 1.25, 36.02], [1.43, 4.36, 33.92], [2.87, 2.81, 33.92], [1.43, 1.25, 33.92], [2.87, 5.92, 33.92], [2.87, 2.79, 31.81], [1.43, 1.25, 31.83], [2.87, 5.91, 31.82], [1.43, 4.34, 31.83], [1.43, 1.25, 29.68], [2.87, 5.93, 29.78], [1.43, 4.35, 29.72], [2.86, 2.78, 29.7], [2.86, 5.88, 27.65], [1.43, 4.4, 27.71], [2.87, 2.81, 27.52], [1.43, 1.18, 27.65]], "largest_force_eV_per_A": 0.064}, "notes_on_the_results": {"warnings": ["In r²SCAN's narrower gaps the two crystals' bands overlap, so charge that passes between them may make the offsets too small.", "CoO's d shells can be filled in several ways of nearly equal energy, and no lower one was sought, in the bulk or in a slab. Its gap and the work are less sure for that."]}, "run_times": ["structure search with the learned potential PET-MAD and D3 (80 atoms): 197 s on 16 vCPUs (AMD EPYC).", "r²SCAN+rVV10 potentials and edges of a bulk crystal in our DFT code, 2 runs (4 to 6 atoms): 4 to 25 s each on 16 vCPUs (AMD EPYC).", "HSE06 band edges of a bulk crystal in our DFT code, 2 runs (4 to 6 atoms): 5 to 16 s each on 16 vCPUs (AMD EPYC, Intel Xeon).", "r²SCAN+rVV10 relaxation of a slab in our DFT code, 3 runs (36 to 80 atoms): 46 to 2,767 s each on 16 vCPUs (AMD EPYC, Intel Xeon).", "r²SCAN+rVV10 single point of a slab in our DFT code, 3 runs (36 to 80 atoms): 83 to 621 s each on 16 vCPUs (AMD EPYC, Intel Xeon)."]}